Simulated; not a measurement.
{"property": "local vibrational modes of a defect", "host": "rutile TiO₂", "formula": "TiO2", "defect": "an interstitial H paired with an interstitial H", "symbol": "H_i–H_i", "charge": "+2", "space_group_of_the_host": "P4_2/mnm", "series": ["Local modes of an interstitial H paired with another defect, in rutile TiO₂", "Local modes of H_i–H_i in rutile TiO₂, by charge", "Local modes of H_i–H_i(+2) across hosts"], "method": "Every value is calculated by DFT, and not measured, in the plane-wave PAW program VASP 6.6.1, and is in the meta-GGA r²SCAN unless it's under another method's name. The cell has 78 sites, on the lattice of r²SCAN in our DFT code, with one mean-value k-point, a cutoff of 500 eV and the PAW files H_GW, O_GW_new and Ti_sv_GW. Its charge has a uniform background, and its forces no correction for that. Each run began with a rough one in PBEsol, from neutral atoms, whose mismatch in charge can set off a BRMIX warning there. The form and spin that it starts from were the lowest at this charge in HSE06, in a search of many sites, shapes and spins in our DFT code, on an earlier build, in which this charge is stable for some Fermi levels. That leaves out states whose carrier spreads into the host's bands. Such a search misses a lower form in about 4% of cases. r²SCAN relaxed that start, and moved each light atom (H#2 and H#1) by ±0.02 Å along three axes. The other force constants began as the perfect supercell's in r²SCAN, with guessed springs for new bonds. Those that a local mode needs were then calculated, by further moves along it, until at least 95% of it lay along calculated moves. That analysis is by our own code. To compare methods, the screened hybrid HSE06 and the GGAs PBEsol and RPBE were each set to relax the defect in that cell, and to move it there along the highest of those modes, up to three (only the highest of a degenerate set), allowing for a small change in their shape. All keep that one lattice. Each method's own would change its values. A stretch's anharmonic levels solve Schrödinger's equation on r²SCAN's curve along that mode alone. That leaves out its coupling to bends, rotation and the neighbours' own motion, which matters most for H between two atoms or in a strong hydrogen bond. There is no dispersion term, spin–orbit coupling, temperature or zero-point expansion of the lattice.", "lab_check": "For modes of H, r²SCAN passed a check against 43 measured lines, mostly stretches, in Si, Ge, III–V and II–VI compounds and oxides. Taking the anharmonic fundamental where one is given, it was 3.3% off on average and 12% at worst, and its changes between defects in one host were 15% off, with the right sign in all 61 that were over 3%. Ten of those stretches have only a harmonic value, which was 5% too high on average. With the same anharmonic shifts, HSE06 was about 4% off (mostly too high), PBEsol 6% (mostly too low) and RPBE 3%. Over both H and heavier atoms, 45 isotope shifts were 4.6% off. Most of the measured lines were read in abstracts, reviews and tables, and no mode in a gap of the host's bands was among them.", "known_error": "In 95 defects in oxides, nitrides and other crystals with wide gaps, a cell of about twice this size changed local modes by 0.5% on average and 2.6% at most, but for one that relaxed otherwise. A 2×2×2 k-mesh changed those of about 120 defects by 0.2% on average and 3% at most. Harder PAW files at 950 eV changed 115 defects' modes by 0.5% on average and 7% at most. Moving every atom changed three defects' by at most 0.2%. A mode near a band's edge can count as local in one cell and not in another, and one can be missed if it's weakly localised, above all in a gap, or if it lies mostly on a displaced neighbour. Under 1,000 cm⁻¹ HSE06's values, which come from its forces, are now and then rough. ", "definitions": "A local mode here lies outside the perfect crystal's phonon bands (over 1% above their top, or in a gap and 2.5% clear of them), and has at least 30% of its kinetic energy on the light atoms and their neighbours. The defect's other atoms may have modes of their own, which are given apart, and only where they were calculated and lie over 2% above the bands. The point group is that of the atoms within about 3 Å of the defect, to 0.05 Å. Modes that it makes degenerate are given as one, at their mean, since the cell's shape and its k-points can split them, and can lower the point group too. Wavenumbers are harmonic unless they're called anharmonic, and are for each element's commonest isotope. Whether a mode shows in infrared absorption or Raman scattering isn't calculated. A light atom's force constants and own wavenumbers are with every other atom held, along its three principal axes, and aren't lines of a spectrum. Its quartiles are those of the wavenumbers among which its kinetic energy along that axis is shared once all atoms move. Inside the host's bands these are rough, since they rest mostly on the perfect crystal's force constants, and are no sharp lines. A small v is a vacancy.", "notes": ["In r²SCAN the perfect supercell has unstable modes, down to 63i cm⁻¹, so the host may itself distort about the defect.", "HSE06 gave no result. Its relaxation stopped with forces of 0.07 eV/Å."], "structure_in_r²SCAN": {"shape": "One H lies between the sites, with 1 O at 0.98 Å. One H lies between the sites, with 1 O at 0.98 Å. Those two atoms are 3.36 Å apart.", "point_group": "C1", "atoms_Å": {"H#1": "0.000 0.000 0.000", "H#2": "1.929 -2.260 1.570", "O#3": "1.332 -1.488 1.509", "O#4": "0.610 0.764 0.044", "Ti#5": "-0.406 -2.748 1.479", "O#6": "2.956 -4.052 1.502", "O#7": "-1.037 -1.736 0.019"}, "largest_force_left_eV/Å": 0.007}, "electrons_in_r²SCAN": {"net_spin_μB": 0, "least_gap_within_one_spin_at_the_k_point_eV": 2.64, "energies_of_other_net_spins_above_it_unrelaxed_eV": {"2 μB": 2.63}}, "top_of_the_host's_phonon_bands_in_r²SCAN": "835 cm⁻¹, from the force constants of a perfect cell of 144 sites. Those lack the long-range field of the longest longitudinal optical waves, which may lie higher, or in a gap. Without that field a gap among the optical bands can also close, and a mode in it then isn't listed.", "local_modes": [{"r²SCAN_wavenumber_cm⁻¹": 3512, "degeneracy": 1, "lies": "321% above the host's phonon bands", "motion": "It mainly stretches O#3–H#2.", "shares_of_its_kinetic_energy": {"H#2": 0.94, "O#3": 0.06}, "moves_for_a_longest_of_1": {"H#2": "0.62 -0.78 0.06", "O#3": "-0.04 0.05 0.00"}, "changes_of_bonds_with_those_moves": {"H#2–O#3": 1.06, "H#2–Ti#5": 0.45}, "direction_of_H#2's_move": "87° from the c axis", "isotopes_in_r²SCAN": [{"change": "D in place of H at H#2 and H#1", "wavenumber_cm⁻¹": 2555, "shift_cm⁻¹": -957.0, "ratio_of_H's_to_D's": 1.375}, {"change": "¹⁸O in place of ¹⁶O at O#3", "wavenumber_cm⁻¹": 3501, "shift_cm⁻¹": -11.2}], "anharmonic_in_r²SCAN": {"fundamental_cm⁻¹": 3301, "change_from_the_harmonic_%": -6.0, "first_overtone_cm⁻¹": 6369, "fundamental_with_D_cm⁻¹": 2446, "ratio_of_H's_to_D's": 1.35, "change_in_O#3–H#2_in_Å_and_energy_in_eV": ["-0.256 2.893", "-0.128 0.491", "0.000 0.000", "0.128 0.260", "0.256 0.773", "0.384 1.291", "0.512 1.698"], "notes": ["Of the terms that are left out, the neighbours' giving way to its mean pull would by itself lower it by roughly 1%."]}, "by_method_cm⁻¹": {"r²SCAN": 3512, "PBEsol": 3307, "RPBE": 3429}, "methods'_range_as_%_of_their_mean": 6.0}, {"r²SCAN_wavenumber_cm⁻¹": 3491, "degeneracy": 1, "lies": "318% above the host's phonon bands", "motion": "It mainly stretches O#4–H#1.", "shares_of_its_kinetic_energy": {"H#1": 0.94, "O#4": 0.06}, "moves_for_a_longest_of_1": {"H#1": "-0.63 -0.77 -0.05", "O#4": "0.04 0.05 0.00"}, "changes_of_bonds_with_those_moves": {"H#1–O#4": 1.06}, "direction_of_H#1's_move": "87° from the c axis", "isotopes_in_r²SCAN": [{"change": "D in place of H at H#2 and H#1", "wavenumber_cm⁻¹": 2540, "shift_cm⁻¹": -951.0, "ratio_of_H's_to_D's": 1.374}, {"change": "¹⁸O in place of ¹⁶O at O#4", "wavenumber_cm⁻¹": 3480, "shift_cm⁻¹": -11.1}], "anharmonic_in_r²SCAN": {"fundamental_cm⁻¹": 3271, "change_from_the_harmonic_%": -6.3, "first_overtone_cm⁻¹": 6296, "fundamental_with_D_cm⁻¹": 2426, "ratio_of_H's_to_D's": 1.348, "change_in_O#4–H#1_in_Å_and_energy_in_eV": ["-0.257 2.891", "-0.128 0.489", "0.000 0.000", "0.128 0.257", "0.257 0.759", "0.385 1.258", "0.514 1.637"], "notes": ["Of the terms that are left out, the neighbours' giving way to its mean pull would by itself lower it by roughly 2%."]}, "by_method_cm⁻¹": {"r²SCAN": 3491, "PBEsol": 3280, "RPBE": 3399}, "methods'_range_as_%_of_their_mean": 6.2}, {"r²SCAN_wavenumber_cm⁻¹": 1070, "degeneracy": 1, "lies": "28% above the host's phonon bands", "motion": "H#1 moves across its bond to O#4: a bend, or wag.", "shares_of_its_kinetic_energy": {"H#1": 0.93, "O#4": 0.03}, "moves_for_a_longest_of_1": {"H#1": "-0.78 0.63 0.02", "H#2": "0.09 0.07 -0.02"}, "changes_of_bonds_with_those_moves": {"H#2–Ti#5": 0.11}, "direction_of_H#1's_move": "89° from the c axis", "isotopes_in_r²SCAN": [{"change": "D in place of H at H#2 and H#1", "no_value": "It then mixes with other modes, or no longer counts as local."}, {"change": "¹⁸O in place of ¹⁶O at O#4", "wavenumber_cm⁻¹": 1068, "shift_cm⁻¹": -1.7}], "by_method_cm⁻¹": {"r²SCAN": 1070, "PBEsol": 1032, "RPBE": 1048}, "methods'_range_as_%_of_their_mean": 3.6}, {"r²SCAN_wavenumber_cm⁻¹": 1067, "degeneracy": 1, "lies": "28% above the host's phonon bands", "motion": "H#2 moves across its bond to O#3: a bend, or wag.", "shares_of_its_kinetic_energy": {"H#2": 0.93, "O#3": 0.03}, "moves_for_a_longest_of_1": {"H#1": "0.09 -0.07 0.00", "H#2": "0.79 0.61 -0.04"}, "changes_of_bonds_with_those_moves": {"H#2–Ti#5": 0.91}, "direction_of_H#2's_move": "87° from the c axis", "isotopes_in_r²SCAN": [{"change": "D in place of H at H#2 and H#1", "no_value": "It then mixes with other modes, or no longer counts as local."}, {"change": "¹⁸O in place of ¹⁶O at O#3", "wavenumber_cm⁻¹": 1066, "shift_cm⁻¹": -1.4}]}], "light_atoms_in_r²SCAN": [{"atom": "H#2", "neighbours_Å": {"O#3": 0.978, "Ti#5": 2.387}, "angle_between_them_°": 64, "nearest_N_O_or_F_that_it_faces": "O#6, at 2.07 Å from it and 3.04 Å from O#3, with an angle of 170° at the H", "principal_axes": [{"axis": "-0.62 0.78 -0.06", "force_constant_eV/Å²": 43.1, "own_wavenumber_cm⁻¹": 3411, "quartiles_cm⁻¹": [3510, 3510, 3510]}, {"axis": "0.79 0.62 -0.05", "force_constant_eV/Å²": 4.06, "own_wavenumber_cm⁻¹": 1046, "quartiles_cm⁻¹": [1070, 1070, 1070]}, {"axis": "0.00 0.08 1.00", "force_constant_eV/Å²": 1.99, "own_wavenumber_cm⁻¹": 733, "quartiles_cm⁻¹": [710, 780, 790]}], "harmonic_zero_point_energy_saved_by_D_meV": 92}, {"atom": "H#1", "neighbours_Å": {"O#4": 0.979}, "nearest_N_O_or_F_that_it_faces": "O#7, at 2.02 Å from it and 2.99 Å from O#4, with an angle of 172° at the H", "principal_axes": [{"axis": "-0.64 -0.77 -0.05", "force_constant_eV/Å²": 42.6, "own_wavenumber_cm⁻¹": 3390, "quartiles_cm⁻¹": [3490, 3490, 3490]}, {"axis": "-0.77 0.64 0.02", "force_constant_eV/Å²": 4.06, "own_wavenumber_cm⁻¹": 1047, "quartiles_cm⁻¹": [1070, 1070, 1070]}, {"axis": "-0.02 -0.05 1.00", "force_constant_eV/Å²": 2.08, "own_wavenumber_cm⁻¹": 750, "quartiles_cm⁻¹": [720, 790, 810]}], "harmonic_zero_point_energy_saved_by_D_meV": 92}], "bonds_by_method_Å": {"H#2–O#3": {"r²SCAN": 0.978, "PBEsol": 0.996, "RPBE": 0.984}, "H#2···O#6": {"r²SCAN": 2.067, "PBEsol": 2.014, "RPBE": 2.029}, "H#1–O#4": {"r²SCAN": 0.979, "PBEsol": 0.997, "RPBE": 0.985}, "H#1···O#7": {"r²SCAN": 2.022, "PBEsol": 1.968, "RPBE": 1.978}}, "host_crystal": {"primitive_cell_Å": ["0.0000 0.0000 2.9532", "4.5962 0.0000 0.0000", "0.0000 4.5962 0.0000"], "supercell_matrices": {"78 sites": [[-1, -2, 0], [3, 0, -1], [0, -1, 2]]}}, "run_times": ["r²SCAN relaxation, force constants and local modes, in VASP, in the small cell (80 atoms): 10,430 s on 16 vCPUs (AMD EPYC).", "another method's or cell's relaxation and displacements, in VASP, with no result: 5,291 s on 32 vCPUs (Intel Xeon).", "PBEsol relaxation and displacements, in VASP, in the small cell (80 atoms): 2,262 s on 16 vCPUs (AMD EPYC).", "RPBE relaxation and displacements, in VASP, in the small cell (80 atoms): 2,152 s on 16 vCPUs (AMD EPYC).", "r²SCAN single point at another spin, in VASP, in the small cell (80 atoms): 421 s on 16 vCPUs (AMD EPYC)."]}